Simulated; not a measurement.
{"formula": "LaCuAl2Si", "space_group": "I4mm", "property": "plasma frequency and Fermi velocity", "method": {"name": "r²SCAN", "program": "The DFT code and BoltzTraP2 26.3.1", "known_error": "In our tests on 28 metals, its plasma frequencies missed the measured ones by 13% in the median and were mostly too high, most of all in the magnets Fe and FeSn, at 1.7 and 2.6 times the measured."}, "notes": ["BoltzTraP2 interpolated the bands from 1391 irreducible k-points. The sums over the Fermi surface are at 300 K, without spin–orbit coupling. The plasma frequency is Drude's, unscreened. All electrons are taken to have one mean free path λ, which isn't calculated. Correlations that make electrons heavier are left out."], "structure": {"cell": {"a": 4.21, "c": 10.526}, "sites": [["La", "2a", 0, 0, 0], ["Cu", "2a", 0, 0, 0.3698], ["Al", "4b", 0, 0.5, 0.2482], ["Si", "2a", 0, 0, 0.5946]], "relaxed_in": "r²SCAN", "starting_structure": "a guess, made by putting other elements into another crystal's structure, and relaxing or resizing it with learned potentials"}, "values": {"plasma_frequency_eV": 3.16, "rms_fermi_velocity_1e5_m_per_s": 5.15, "resistivity_times_mean_free_path_1e-16_ohm_m2": 27.4, "lowest_plasma_frequency_eV": 2.41, "highest_plasma_frequency_eV": 3.48, "resistivity_times_mean_free_path_along_best_axis_1e-16_ohm_m2": 23.5, "resistivity_times_mean_free_path_along_worst_axis_1e-16_ohm_m2": 40.9}, "ground_state": {"method": "r²SCAN", "program": "dft", "energy_above_hull_meV_per_atom": 1, "magnetic_order": "none"}, "notes_on_the_results": {"notes": ["The plasma frequency is 3.48 eV in the ab plane and 2.41 along c, with a root mean square of 3.16. On their own k-mesh, these sums have 0.27 states per eV and atom at the Fermi level.", "The resistivity times λ is 23.5 × 10⁻¹⁶ Ω m² in the ab plane and 40.9 along c, with a harmonic mean of 27.4."]}, "run_times": {"this_property": ["r²SCAN single point with band energies, 5 runs (5 atoms, 512 k-points): from 16 s (bands at 89 k-points) to 22 s (bands at 210 k-points) on 4 vCPUs (AMD EPYC), summing to 95 s.", "r²SCAN single point with band energies, 2 runs (5 atoms, 512 k-points): 11 s (bands at 525 k-points) and 16 s (bands at 1,391 k-points) on 16 vCPUs (AMD EPYC).", "BoltzTraP2, band interpolation and Boltzmann transport, 4 runs (5 atoms): from 6 s (3 bands, 89 irreducible k-points) to 17 s (4 bands, 1,391 irreducible k-points) on 4 vCPUs (Intel Xeon), summing to 39 s.", "Together these used 16 vCPU-minutes."]}}